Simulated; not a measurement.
{"series": "Hf in place of Cu at the dislocations of Cu", "what_changes": "the dislocation", "about": "These values are gathered from the members' own records, and the series may have further members that aren't given here. A pair of members is compared in the methods that have both. The methods disagree on it if two put it in opposite orders, each by more than any stated margin, and it's otherwise too close to tell if one is within that margin. Signs are counted likewise. A percentage is null where the mean size is within the margin. Agreement between methods doesn't show that they're right.", "quantities": [{"quantity": "the binding energy at the best place found, in eV (positive for attraction)", "methods_and_checks": ["Plane-wave PAW DFT, on periodic arrays of dislocations 1 to 4 nm apart. PBEsol relaxed the structures, or RPBE those of Fe, Co and Ni, and the other methods are single points. This kind of calculation narrowly missed its check against measurements. r²SCAN gave 9 of 13 bindings within a factor of 1.5 (median error 18%), while H in Al, N in Fe, O in Ta and Ag in Al were 36 to 70% too weak. Differences between like cases had 13 of 16 signs right, but a median error of 53%, where 50% was allowed. That covers only the hosts Al, Fe, Ni, Cu, Ag, Ta and W."], "members": [{"member": "1/2⟨110⟩ 60° dislocation", "PBEsol": 0.5}, {"member": "1/2⟨110⟩ edge dislocation"}]}]}